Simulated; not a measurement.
{"title": "Ordered monolayers of R–PO(OH)₂ (R = octyl) on bare α-Al₂O₃(1-102)", "method": "Plane-wave PAW DFT in VASP 6.6.1, at 0 K with no vibrations. rev-vdW-DF2 relaxed the structures, and r²SCAN+rVV10, optB88-vdW and BEEF-vdW are single points on those. The three vdW-DFs use VASP's recommended PAW datasets at 500 eV, and r²SCAN+rVV10 harder ones at 600 eV. The single points have real-space projectors, a dipole correction and on a metal a finer mesh of k-points than the relaxations. Smearing is Gaussian, of 0.15 eV on a metal and otherwise 0.03, and energies are extrapolated to none. At each density, rigid molecules with extended chains were packed from random starts, the learned potential PET-MAD-S with D3 relaxed and varied the best of those, and DFT relaxed the lowest few. The free molecule is the lowest of up to four conformers, with its chain extended. A second search on the potential began from the lowest arrangements of the heads and their protons that it had found with ethyl tails.", "known_errors": "This kind of calculation missed our marks against measured monolayers, each of which was compared at its measured density, or else at the one with the lowest energy per molecule. For 33 layers the change of work function was off by 0.5 to 0.6 eV (69 to 87%, by the functional), mostly too negative, which is about as poor as guessing one value. Only 8 of those were measured from a clean face, and there rev-vdW-DF2 was off by 0.4 eV (56%). The tilts of 22 were off by 23° (109%), mostly too large. The thicknesses of 13 were off by 18%, and the densities of 18 by 19%, both mostly too small. The energies are unchecked. A second, harder search of 55 random layers found a packing over 0.1 eV lower for 3 of them, by up to 0.3 eV (16%). It moved their changes of work function, which depend strongly on the packing, by about 0.14 eV (12%) on average, and by up to 1.6 eV. Finer k-points moved 16 layers' energies by at most 0.02 eV (0.3% on average). The layer is a perfect crystal with at most three molecules in its cell, on a flat face. So small a cell can space the heads unevenly, which overstates a layer's crowding. A real layer has disordered chains, domains and pinholes, and may rebuild the face, as thiolates do on Cu, Ag and Au by binding adatoms. The search started from the stated form of the head, with acidic protons free to move, so another form may be lower. No barrier to forming the layer, or to its falling apart, was calculated. The energies leave out the entropy that a gas loses on binding, and any solvent, so they don't by themselves say which density forms. ", "face": {"name": "bare α-Al₂O₃(1-102)", "made": "The slab was cut from the bulk crystal, with 3 layers of five planes, of which the lowest is held. Its back is bare and relaxed. It keeps the lattice constants of r²SCAN+rVV10, and was relaxed again in each layer's own cell."}, "molecule": {"formula": "C₈H₁₉O₃P", "smiles": "OP(=O)(O)CCCCCCCC", "R": "octyl"}, "equation": "R–PO(OH)₂ → RPO₃H* + H*", "notation": "* marks what is on the face, and a negative energy is downhill from the clean face and the gas. The H* is on one of the face's anions. A tilt is from the face's normal, and the thickness runs from the clean face's highest atom to each molecule's highest, both other than H, and is averaged over the cell's molecules. The change of work function is that of the vacuum level over the face, against that under the slab. It leaves out band bending.", "layers": [{"molecules_per_nm²": 4.11, "area_per_molecule_Å²": 24.3, "molecules_in_the_cell": 1, "k_points": "4×3", "energy_of_the_equation_per_molecule_eV": {"rev-vdW-DF2": -4.56, "r²SCAN+rVV10": -4.95, "optB88-vdW": -4.99, "BEEF-vdW": -3.89}, "energy_per_area_in_rev-vdW-DF2_eV_per_nm²": -18.7, "change_of_work_function_eV": {"rev-vdW-DF2": -1.17, "r²SCAN+rVV10": -1.12, "optB88-vdW": -1.17, "BEEF-vdW": -1.09}, "tilt_of_each_tail_degrees": [45], "thickness_Å": 10.0, "gauche_bonds_within_the_cell's_tails": 0, "each_molecule's_bonds_to_the_face_Å": ["O–Al 1.82, O–Al 1.88"], "packings_relaxed_with_the_potential": 237, "DFT's_other_packings_above_it_eV_per_molecule": [0.0, 0.04]}, {"molecules_per_nm²": 2.74, "area_per_molecule_Å²": 36.5, "molecules_in_the_cell": 2, "k_points": "2×3", "energy_of_the_equation_per_molecule_eV": {"rev-vdW-DF2": -4.52, "r²SCAN+rVV10": -4.84, "optB88-vdW": -4.92, "BEEF-vdW": -4.01}, "energy_per_area_in_rev-vdW-DF2_eV_per_nm²": -12.4, "change_of_work_function_eV": {"rev-vdW-DF2": -0.27, "r²SCAN+rVV10": -0.2, "optB88-vdW": -0.26, "BEEF-vdW": -0.17}, "tilt_of_each_tail_degrees": [55, 65], "thickness_Å": 7.9, "gauche_bonds_within_the_cell's_tails": 0, "each_molecule's_bonds_to_the_face_Å": ["O–Al 1.83, O–Al 1.84", "O–Al 1.82, O–Al 1.84"], "packings_relaxed_with_the_potential": 480, "DFT's_other_packings_above_it_eV_per_molecule": [0.03, 0.04], "notes_on_the_results": {"doubts": ["Protons moved as it relaxed. In each cell the molecules have given 3 to the face, where by the equation they give 2. The values are of the relaxed structure."]}}], "between_the_densities": {"molecules_per_nm²_with_the_lowest_energy_per_molecule": {"rev-vdW-DF2": 4.11, "r²SCAN+rVV10": 4.11, "optB88-vdW": 4.11, "BEEF-vdW": 2.74}, "one_density_is_within_0.05_eV_of_the_lowest_in_every_method": false, "energy_of_each_added_molecule_eV": {"from 2.74 to 4.11 per nm²": {"rev-vdW-DF2": -4.6, "r²SCAN+rVV10": -5.2, "optB88-vdW": -5.1, "BEEF-vdW": -3.6}}, "note": "An added molecule's energy is a small difference between two layers, which magnifies their errors several times."}, "structure_of_one_layer": {"molecules_per_nm²": 4.11, "cell_Å": [[4.185, -2.254, 0.0], [2.429, 4.509, 0.0], [0.0, 0.0, 42.0]], "atoms_Å": ["O 1.94 0.21 1.00 held", "O 2.41 2.87 1.00 held", "Al 1.07 1.70 1.41 held", "Al 4.14 2.96 1.41 held", "O 4.37 1.15 1.92 held", "O 3.61 -1.35 1.92 held", "Al 2.88 0.31 2.69 held", "Al 6.16 1.46 2.69 held", "O 1.77 1.75 3.13 held", "O 3.79 3.58 3.13 held", "O 5.49 1.72 4.43", "O 3.47 -0.10 4.43", "Al 4.41 3.18 4.82", "Al 5.29 -0.20 4.82", "O 1.23 0.34 5.54", "O 2.91 2.35 5.55", "Al 2.17 4.02 6.26", "Al 3.03 0.64 6.26", "O 2.84 -1.29 6.62", "O 4.85 0.54 6.60", "O 2.37 0.90 7.97", "O 2.75 3.58 7.99", "Al 5.46 0.11 8.29", "Al 2.14 -1.01 8.36", "O 4.71 1.77 9.08", "O 3.99 -0.71 9.09", "Al 3.22 0.86 9.86", "Al 2.36 4.34 9.79", "O 2.17 2.39 10.12", "O 1.72 -0.23 10.12", "O 4.00 0.86 11.57", "P 4.79 1.97 12.30", "O 6.04 2.39 11.52", "O 3.94 3.27 12.55", "C 5.25 1.38 13.93", "C 6.15 2.39 14.66", "C 6.82 1.80 15.90", "C 7.84 2.77 16.51", "C 8.56 2.22 17.74", "C 9.60 3.18 18.31", "C 10.32 2.65 19.55", "C 11.35 3.62 20.11", "H 3.98 3.81 11.66", "H 5.79 0.43 13.77", "H 4.33 1.15 14.49", "H 5.56 3.28 14.93", "H 6.94 2.72 13.96", "H 7.33 0.86 15.63", "H 6.06 1.53 16.66", "H 7.34 3.72 16.76", "H 8.59 3.02 15.73", "H 7.82 1.98 18.52", "H 9.05 1.26 17.48", "H 10.35 3.41 17.53", "H 9.12 4.15 18.55", "H 10.80 1.69 19.31", "H 9.56 2.42 20.33", "H 11.87 3.21 20.99", "H 10.88 4.57 20.41", "H 12.11 3.87 19.35", "H 1.49 2.24 10.82"]}, "run_times": ["rev-vdW-DF2 relaxation of a molecule in VASP, with the learned potential PET-MAD-S choosing the steps, 4 runs (31 atoms): 406 to 775 s each on 32 vCPUs (AMD EPYC).", "single points of a molecule in VASP, in rev-vdW-DF2, optB88-vdW, BEEF-vdW (31 atoms): 419 s on 32 vCPUs (AMD EPYC).", "single points of a molecule in VASP, in r²SCAN+rVV10 (31 atoms): 472 s on 32 vCPUs (AMD EPYC).", "search over packings with the learned potential PET-MAD-S and D3, 10 runs (43 to 61 atoms): 235 to 562 s each on 16 vCPUs (AMD EPYC, Intel Xeon).", "rev-vdW-DF2 relaxation in VASP, with the learned potential PET-MAD-S choosing the steps, 9 runs (61 to 152 atoms): 276 to 1,125 s each on 32 vCPUs (AMD EPYC, Intel Xeon).", "rev-vdW-DF2 relaxation in VASP, with the learned potential PET-MAD-S choosing the steps, 2 runs (30 atoms): 377 to 480 s each on 16 vCPUs (Intel Xeon).", "single points in VASP, in rev-vdW-DF2, optB88-vdW, BEEF-vdW, 3 runs (61 to 152 atoms): 287 to 1,164 s each on 32 vCPUs (AMD EPYC, Intel Xeon).", "single points in VASP, in r²SCAN+rVV10, 4 runs (30 to 152 atoms): 321 to 1,038 s each on 32 vCPUs (AMD EPYC, Intel Xeon).", "single points in VASP, in rev-vdW-DF2, with spin, 2 runs (61 to 152 atoms): 273 to 1,303 s each on 32 vCPUs (AMD EPYC, Intel Xeon).", "single points in VASP, in rev-vdW-DF2, optB88-vdW, BEEF-vdW (30 atoms): 699 s on 16 vCPUs (Intel Xeon).", "search over packings with the learned potential PET-MAD-S and D3, 10 runs (116 to 152 atoms): 929 to 1,910 s each on 32 vCPUs (AMD EPYC, Intel Xeon)."]}